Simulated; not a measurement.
{"reaction": "TiF4 + SiF2 → Ti(SiF3)F3", "what": "Insertion in the gas: SiF2 inserts into the Ti–F bond.", "about": "One reaction of two uncharged molecules in the gas. The first is a precursor for atomic layer or chemical vapour deposition, a fragment of one or the product of its earlier exchanges, and the other a co-reactant, etchant, by-product or radical that it may meet. Such reactions run where doses overlap, and are only analogues of those on a surface. The reaction was listed by rule, so the same pair may react faster in another way, and its molecules may never have been made. Each is taken as a monomer, though some, such as BH3 and many of Al's, dimerise. Formulas show which atoms are joined, and no multiple bonds.", "method": {"program": "PySCF 2.15.1, in Gaussian basis sets with density fitting. Elements beyond Kr have scalar-relativistic core potentials, and lighter ones no relativity.", "search": "The learned potential OrbMol-v2 searched each molecule's shapes, conformers and spins. It sought the path from random guesses with the bonds half made, and by drawing the free molecules together, and followed each saddle down on both sides. Isomers of one complex are taken to interconvert freely.", "structures": "The lowest few forms of each molecule and the lowest path's saddles were relaxed in ωB97X-D3(BJ), in def2-TZVP with def2-SVP on C and H. So were that path's intermediates, and the reactants' complex and the deepest one where the potential binds them by over 34 kJ/mol, in one whole spin. That functional also gave the harmonic vibrations (by finite differences), the dipoles, the Mayer bond orders and the Hirshfeld charges, whose free atoms are spherical, spin-restricted Hartree–Fock ones.", "energies": "Single points on those structures in def2-TZVPD, with no counterpoise correction. ωB97M-V is the main method, and each molecule has the spin that is lowest in it. Open shells are unrestricted, and so is a singlet saddle, pair's complex or molecule with a partly filled d shell, where ωB97X-D3(BJ) finds that lower. Those states were tested for stability only in that functional, from which the others start. The d⁰ molecules of Cr, Ru and Os were tested too, unless a doubt says otherwise, but are taken as open shells only where all four functionals prefer that by 8 kJ/mol or more, since exact exchange favours it. Other singlet molecules are restricted and untested. r²SCAN has no exact exchange, and usually puts barriers too low. Spin–orbit coupling is left out, but for the levels of free O, OH and halogen atoms, which are from separate first-order PBE0 runs in our DFT code.", "CCSD(T)": "On restricted Hartree–Fock orbitals with a frozen core, in def2-TZVPP, plus MP2's change on going to def2-QZVPP. It isn't extrapolated to a complete basis. Transition metals' outer s and p shells, and the d shells of Ga to Br and In to I, are correlated in these valence bases with no counterpoise correction, which overbinds their saddles and complexes (by up to 26 kJ/mol, or 39%, in a few tests in MP2).", "thermal_terms": "Ideal gases at 1 bar, of rigid rotors with unscaled harmonic vibrations, each in one conformer. The entropy of modes under about 100 cm⁻¹ is damped by Grimme's formula. All the methods share these terms.", "rates": "Transition-state theory from the free reactants over each saddle, with Eckart's tunnelling. That is in series with their meeting, as hard spheres 5 Å across, and with the products' parting, by detailed balance with such a meeting (or for a single product, with its falling apart at kT/h). They're forward rates, in the limit of high pressure, with any complex in a steady state. An error of 10 kJ/mol changes one eightfold at 300 °C. The shared entropies' error can be tenfold too, and isn't in the spread."}, "known_errors": ["Against measurements on small molecules, ωB97M-V missed three of our five marks. Its reaction enthalpies are off by 7 kJ/mol on average (8%) in 27 cases with no transition metal, which passed, and by 20 (24%) in 14 with one, which missed. Its 16 rates of abstraction are off threefold on average, which passed. Its 12 other rates are off twentyfold, and their changes between like cases by 106%, which missed. The worst are its only two of transition metals: Ti(NMe2)4 with NH3 is ten million times too slow, for no known reason, and Fe(CO)4 with H2, which changes spin, 20,000 times too fast. Its 20 activation energies are off by 7 kJ/mol (42%), which missed. In that order CCSD(T), which lacks that Ti case, is off by 6%, 16%, elevenfold, eightfold and 21%. Four more cases have no calculated rate. Nearly all the rates are of silanes and germanes, and none is of Mo, W, Ru, Rh or Ir, nor of an exchange between centres, a silylation, an addition to an oxo or a transfer of O.", "In 47 random cases with a rate, most of them small, a separate search from other random starts gave one over ten times higher in 1 (2%), by 300,000 times, and over ten times lower in 2.", "DFT refines only the potential's lowest saddle for a stage, unless that fails. "], "molecules": {"TiF4": {"spin": "singlet", "reacting_bonds": ["Ti–F 1.74 Å, order 0.98"], "dipole_D": 0.0, "symmetry_number": 12}, "SiF2": {"spin": "singlet", "dipole_D": 1.09, "symmetry_number": 2}, "Ti(SiF3)F3": {"spin": "singlet", "reacting_bonds": ["Ti–Si 2.56 Å, order 0.94", "Si–F 1.59 Å, order 1.16"], "dipole_D": 1.82, "symmetry_number": 3}}, "the_parted_bond_in_the_product": "Ti–F 3.47 Å, order 0.03", "reaction_enthalpy_at_298_K_kJ_mol": {"ωB97M-V": -68.1, "PW6B95-D3(BJ)": -77.1, "PBE0-D3(BJ)": -85.6, "r²SCAN-D4": -85.0, "CCSD(T)": -81.0, "range": "17.5 kJ/mol, 22% of their mean size", "signs": "agree"}, "of_which_zero_point_kJ_mol": 7.3, "reaction_entropy_at_298_K_J_mol_K": -150.0, "ωB97M-V_reaction_free_energy_at_1_bar_kJ_mol": {"100 °C": -11.1, "200 °C": 5.1, "300 °C": 21.4, "400 °C": 37.6}, "paths": [{"whole_spin": "singlet", "tries": 240, "path": "The lowest found. A lower one may exist.", "stages": [{"saddle_between": "the reactants' complex and the product, by descents in DFT", "imaginary_mode_cm-1": "212i", "enthalpy_over_the_free_reactants_at_298_K_kJ_mol": {"ωB97M-V": 13.0, "PW6B95-D3(BJ)": 6.2, "PBE0-D3(BJ)": 2.5, "r²SCAN-D4": -6.1, "CCSD(T)": 7.8, "range": "19.1 kJ/mol, of values near zero", "signs": "differ"}, "of_which_zero_point_kJ_mol": 3.0, "entropy_at_298_K_J_mol_K": -148.5, "parting": ["Ti–F 1.87 Å, order 0.60"], "forming": ["Ti–Si 2.72 Å, order 0.51", "Si–F 2.15 Å, order 0.31"], "charge_on_the_first_reactants_atoms_e": -0.06, "structure_Å": "Ti 0.00 0.00 0.00; F -0.03 0.95 1.46; F -1.81 0.28 -0.42; F 0.48 -1.58 0.54; F 1.20 0.78 -0.99; F -2.60 -1.99 -1.90; Si -1.41 -0.96 -2.13; F -1.98 0.03 -3.23"}], "lowest_complexes_found": [{"what": "the reactants' complex", "enthalpy_over_the_free_reactants_at_298_K_kJ_mol": {"ωB97M-V": -26.8, "PW6B95-D3(BJ)": -26.4, "PBE0-D3(BJ)": -21.2, "r²SCAN-D4": -30.7, "range": "9.5 kJ/mol, 36% of their mean size", "signs": "agree"}, "entropy_at_298_K_J_mol_K": -143.2, "parting": ["Ti–F 1.92 Å, order 0.50"], "forming": ["Ti–Si 3.09 Å, order 0.03", "Si–F 1.96 Å, order 0.43"], "other_bonds_between_the_two": ["Ti–F 2.11 Å, order 0.31"], "charge_on_the_first_reactants_atoms_e": 0.02}]}], "rates": {"°C": [100, 200, 300, 400], "log10_rate_constant_cm3_per_molecule_and_s": {"ωB97M-V": [-16.1, -15.6, -15.2, -15.0], "PW6B95-D3(BJ)": [-15.1, -14.8, -14.6, -14.4], "PBE0-D3(BJ)": [-14.6, -14.4, -14.3, -14.1], "r²SCAN-D4": [-13.4, -13.5, -13.5, -13.5], "CCSD(T)": [-15.3, -15.0, -14.8, -14.6], "range": [2.7, 2.1, 1.7, 1.5]}, "ωB97M-V_log10_chance_per_collision": [-6.6, -6.1, -5.8, -5.6], "ωB97M-V_limited_at_300_°C_by": "a saddle", "ωB97M-V_tunnelling_factor_at_the_highest_saddle": [1.0, 1.0, 1.0, 1.0]}, "doubts": ["A single product has to lose its energy in collisions, so at a reactor's low pressure the rate can be far lower, or the product may fall apart in another way."], "run_times": ["search over shapes, conformers and spins, with the learned potential OrbMol-v2, 3 runs (3 to 8 atoms): 10 to 22 s each on 4 vCPUs (AMD EPYC).", "ωB97X-D3(BJ) relaxations and vibrations, and single points in four functionals, in PySCF, 2 runs (5 to 8 atoms): 105 to 347 s each on 8 vCPUs (AMD EPYC).", "ωB97X-D3(BJ) relaxations and vibrations, and single points in four functionals, in PySCF (3 atoms): 40 s on 4 vCPUs (AMD EPYC).", "search for a reaction's path, with the learned potential OrbMol-v2, 2 runs (8 atoms): 201 to 380 s each on 16 vCPUs (AMD EPYC).", "ωB97X-D3(BJ) saddle search and vibrations, and single points in four functionals, in PySCF, 2 runs (8 atoms): 1,505 to 4,030 s each on 8 vCPUs (Intel Xeon).", "ωB97X-D3(BJ) relaxation of a complex, its vibrations, and single points in four functionals, in PySCF (8 atoms): 502 s on 8 vCPUs (Intel Xeon).", "CCSD(T) in a triple-zeta basis, and MP2 in that and a quadruple-zeta one, in PySCF, 2 runs (8 atoms): 1,176 to 1,731 s each on 16 vCPUs (AMD EPYC, Intel Xeon).", "CCSD(T) in a triple-zeta basis, and MP2 in that and a quadruple-zeta one, in PySCF (5 atoms): 162 s on 8 vCPUs (AMD EPYC).", "CCSD(T) in a triple-zeta basis, and MP2 in that and a quadruple-zeta one, in PySCF (3 atoms): 43 s on 4 vCPUs (AMD EPYC)."]}